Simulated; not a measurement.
{"material": "Pnna BiTaO₄(010) on F-43m BN(110)", "family": "junctions of semiconductors and insulators", "design": {"substrate": "BN F-43m", "film": "BiTaO4", "fit": 1}, "method": "One abrupt interface between two stoichiometric slabs in vacuum, at 0 K, with the film strained to the substrate. Indices are on the axes of each space group's standard setting. Each crystal was relaxed beforehand in r²SCAN+rVV10 in VASP. The learned potential PET-MAD ranked its faces and endings, and with D3 chose the arrangement, and but for magnetic metals and some other magnets set the film's thinning and inner displacements and each slab's far face, which DFT holds as they are. r²SCAN+rVV10 in our DFT code (PAW, 480 eV, dipole correction) relaxed up to 6 Å on each side of the interface, and the same atoms of each slab alone, for up to three pairs of endings. The values are those of the pair with the highest work of separation less the cost of its two cuts, which is the potential's less what the bare slabs gain in DFT. Band edges are those of the unstrained bulk crystals in HSE06, plus any spin–orbit shift from r²SCAN in VASP, lined up by the atoms' potentials in each slab's middle, and followed to the interface along any field there.", "check_against_measurements": {"summary": "The valence offsets were compared with published measurements on 103 pairs, whatever face was measured, and the conduction offsets on 40, many of them derived from measured gaps. They were 0.91 and 0.93 eV off (root mean square). Half of the valence offsets were within 0.38 eV, but 19 missed by over 1 eV, and the worst by 3.9 eV. Sorted afterwards, those with a face that is said to be made neutral by a partly filled plane, or with a warning of a field, did no better than predicting no change, and those with a gap of over 6 eV were about 1.2 eV off. The work and the dipole are unchecked. About a fifth of the library was added after this comparison: most of its magnets, ordered alloys and semimetals, every crystal of over 24 atoms, and those with Pr, Nd or a noble gas.", "properties": {"valence offset": {"bar": "missed, with a mean error in a change of 0.92 eV, against a bar of 0.35 and 1.76 for predicting no change", "least_change_taken_as_resolved": "0.95 eV"}, "conduction offset": {"bar": "missed, with a mean error in a change of 0.70 eV, against a bar of 0.35 and 1.42 for predicting no change", "least_change_taken_as_resolved": "0.95 eV"}}}, "known_limit": "Our DFT code often warns that a k-mesh, which is shifted off Γ, lacks the crystal's symmetry. For 107 bulk crystals with that warning, the HSE06 gaps were within 0.1 eV of VASP's. Its effect on the slabs is untested.", "warnings": ["Nothing tests how far the two crystals would react in time, or whether this interface could be grown. Other faces, endings or oxygen contents can give very different values."], "caution": "Some of these results are doubtful; see the notes after them.", "substrate": {"formula": "BN", "space_group": "F-43m", "lattice_lengths_A": [3.611, 3.611, 3.611], "face": "(110)", "cells_in_the_ending": 1, "outer_planes_before_relaxing": "BN, BN at 1.3 Å, BN at 2.6 Å", "on_the_relaxed_bare_face": "each element's outermost atom lies at a depth of 0.0 Å for N and 0.2 Å for B", "hse06_gap_eV": 5.79, "r2scan_rvv10_gap_without_spin_orbit_coupling_eV": 4.96, "spin_orbit_coupling_included": false, "bare_ionisation_energy_eV": 7.96, "bare_electron_affinity_eV": 2.16}, "film": {"formula": "BiTaO4", "space_group": "Pnna", "lattice_lengths_A": [5.634, 11.756, 4.963], "face": "(010)", "cells_in_the_ending": 1, "outer_planes_before_relaxing": "Bi, O₂ at 1.1 Å, O₂ at 2.3 Å, Ta₂ at 2.9 Å (the cut goes through a plane of Bi₂, and leaves it partly filled, with Bi)", "on_the_relaxed_bare_face": "each element's outermost atom lies at a depth of 0.0 Å for Bi, 0.5 Å for O and 2.4 Å for Ta", "note": "The lattice lengths are the unstrained crystal's, and the bare levels the strained film's.", "hse06_gap_eV": 4.21, "r2scan_rvv10_gap_without_spin_orbit_coupling_eV": 3.47, "spin_orbit_coupling_included": true, "bare_ionisation_energy_eV": 5.66, "bare_electron_affinity_eV": 1.45}, "fit": "2 cells of BiTaO₄(010) on 6 of BN(110), with [001] along [1-10], in 55.3 Å² and 228 atoms; the film is strained by +2.9% and −3.9% in the plane and −0.3% along its normal", "values": {"valence_offset_eV": 1.92, "conduction_offset_eV": 0.34, "work_of_separation_J_per_m2": 0.33, "shortest_distance_across_A": 2.97, "interface_dipole_eV": -0.38, "alignment": "staggered (type II), with the lower conduction edge in BN and the higher valence edge in BiTaO₄"}, "standard_errors": {}, "definitions": {"valence_offset_eV": "The film's valence edge less the substrate's.", "conduction_offset_eV": "The film's conduction edge less the substrate's.", "work_of_separation_J_per_m2": "The energy to part the interface into two relaxed slabs, with the film still strained.", "shortest_distance_across_A": "The shortest distance between an atom of the substrate and one of the film.", "interface_dipole_eV": "How far joining raises the film's levels against the substrate's, from where a common vacuum level puts them."}, "search": ["the learned potential PET-MAD, with D3's dispersion, relaxed 32 placings, and has a work of separation of 0.36 J/m² for this one", "BN ends, before relaxing and in one cell of its face, in BN, BN at 1.3 Å, BN at 2.6 Å", "BiTaO₄ ends, before relaxing and in one cell of its face, in Bi, O₂ at 1.1 Å, O₂ at 2.3 Å, Ta₂ at 2.9 Å (the cut goes through a plane of Bi₂, and leaves it partly filled, with Bi)"], "other_endings": [], "bonding": "shortest distance across 2.97 Å (Bi–N, the film's atom first); contacts within 1.17 times their covalent radii and 0.7 Å of both atoms' shortest: none", "structure": {"cell_A": [[5.106, 0.0, 0.0], [0.0, 10.832, 0.0], [0.0, 0.0, 51.2]], "symbols": "B N B N B N B N B N B N B N B N B N B N B N B N B N B N B N B N B N B N B N B N B N B N B N B N B N B N B N B N B N B N B N B N B N B N B N B N B N B N B N B N B N B N B N B N B N B N B N B N B N B N B N B N B N B N B N B N B N B N B N B N B N B N B N B N B N B N Bi O O O O Ta Ta O O O O Bi Bi O O O O Ta Ta O O O O Bi Bi O O O O Ta Ta O O O O Bi Bi O O O O Ta Ta O O O O Bi Bi O O O O Ta Ta O O O O Bi Bi O O O O Ta Ta O O O O Bi Bi O O O O Ta Ta O O O O Bi Bi O O O O Ta Ta O O O O Bi", "substrate_atoms": 132, "positions_from_the_learned_potential_A": [[5.11, 3.42, 6.97], [1.28, 2.76, 6.75], [1.28, 1.8, 7.97], [5.11, 0.92, 7.99], [0.0, 10.83, 9.31], [1.28, 2.71, 9.3], [1.28, 1.81, 10.57], [0.0, 0.9, 10.57], [0.0, 3.61, 11.84], [1.28, 2.71, 11.84], [1.28, 1.81, 13.12], [0.0, 0.9, 13.12], [0.0, 0.0, 14.4], [1.28, 2.71, 14.4], [1.28, 1.81, 15.67], [0.0, 0.9, 15.67], [5.11, 10.83, 16.92], [1.28, 2.7, 16.95], [1.28, 1.81, 18.26], [5.11, 0.93, 18.26], [5.1, 10.64, 19.27], [1.27, 2.79, 19.5], [5.11, 7.03, 6.97], [1.28, 6.38, 6.75], [1.28, 5.41, 7.97], [5.11, 4.53, 7.99], [0.0, 3.61, 9.31], [1.28, 6.32, 9.3], [1.28, 5.42, 10.57], [0.0, 4.51, 10.57], [0.0, 7.22, 11.84], [1.28, 6.32, 11.84], [1.28, 5.42, 13.12], [0.0, 4.51, 13.12], [0.0, 3.61, 14.4], [1.28, 6.32, 14.4], [1.28, 5.42, 15.67], [0.0, 4.51, 15.67], [0.0, 3.61, 16.91], [1.28, 6.32, 16.94], [1.28, 5.42, 18.24], [5.1, 4.54, 18.24], [0.0, 3.45, 19.25], [1.27, 6.37, 19.48], [5.11, 10.64, 6.97], [1.28, 9.99, 6.75], [1.28, 9.02, 7.97], [5.11, 8.14, 7.99], [0.0, 7.22, 9.31], [1.28, 9.93, 9.3], [1.28, 9.03, 10.57], [0.0, 8.12, 10.57], [0.0, 10.83, 11.84], [1.28, 9.93, 11.84], [1.28, 9.03, 13.12], [0.0, 8.12, 13.12], [0.0, 7.22, 14.4], [1.28, 9.93, 14.4], [1.28, 9.03, 15.67], [0.0, 8.12, 15.67], [5.11, 7.22, 16.92], [1.28, 9.93, 16.95], [1.28, 9.02, 18.25], [5.11, 8.15, 18.24], [0.0, 7.04, 19.26], [1.27, 9.98, 19.5], [2.55, 3.42, 6.97], [3.83, 2.76, 6.75], [3.83, 1.8, 7.97], [2.55, 0.92, 7.99], [2.55, 10.83, 9.31], [3.83, 2.71, 9.3], [3.83, 1.81, 10.57], [2.55, 0.9, 10.57], [2.55, 3.61, 11.84], [3.83, 2.71, 11.84], [3.83, 1.81, 13.12], [2.55, 0.9, 13.12], [2.55, 0.0, 14.4], [3.83, 2.71, 14.4], [3.83, 1.81, 15.67], [2.55, 0.9, 15.67], [2.55, 10.83, 16.92], [3.83, 2.71, 16.95], [3.83, 1.8, 18.26], [2.55, 0.93, 18.27], [2.55, 10.64, 19.29], [3.83, 2.79, 19.5], [2.55, 7.03, 6.97], [3.83, 6.38, 6.75], [3.83, 5.41, 7.97], [2.55, 4.53, 7.99], [2.55, 3.61, 9.31], [3.83, 6.32, 9.3], [3.83, 5.42, 10.57], [2.55, 4.51, 10.57], [2.55, 7.22, 11.84], [3.83, 6.32, 11.84], [3.83, 5.42, 13.12], [2.55, 4.51, 13.12], [2.55, 3.61, 14.4], [3.83, 6.32, 14.4], [3.83, 5.42, 15.67], [2.55, 4.51, 15.67], [2.55, 3.61, 16.92], [3.83, 6.32, 16.94], [3.83, 5.42, 18.25], [2.55, 4.54, 18.24], [2.55, 3.45, 19.27], [3.83, 6.38, 19.48], [2.55, 10.64, 6.97], [3.83, 9.99, 6.75], [3.83, 9.02, 7.97], [2.55, 8.14, 7.99], [2.55, 7.22, 9.31], [3.83, 9.93, 9.3], [3.83, 9.03, 10.57], [2.55, 8.12, 10.57], [2.55, 10.83, 11.84], [3.83, 9.93, 11.84], [3.83, 9.03, 13.12], [2.55, 8.12, 13.12], [2.55, 7.22, 14.4], [3.83, 9.93, 14.4], [3.83, 9.03, 15.67], [2.55, 8.12, 15.67], [2.55, 7.22, 16.92], [3.83, 9.93, 16.94], [3.83, 9.02, 18.25], [2.55, 8.15, 18.25], [2.55, 7.03, 19.26], [3.83, 9.98, 19.5], [1.82, 5.14, 44.45], [3.61, 5.84, 43.76], [2.4, 3.25, 43.87], [0.32, 2.07, 42.48], [0.9, 4.9, 42.57], [1.83, 3.04, 42.01], [4.34, 5.84, 41.97], [2.89, 1.62, 41.32], [3.39, 4.32, 41.36], [0.05, 6.2, 40.17], [1.07, 3.54, 40.24], [1.74, 5.43, 39.11], [4.54, 2.72, 39.11], [1.03, 1.86, 37.96], [0.14, 4.58, 37.96], [3.09, 6.05, 36.84], [3.19, 3.34, 36.84], [4.41, 4.88, 36.18], [1.86, 2.17, 36.18], [0.62, 6.07, 35.51], [0.55, 3.36, 35.52], [2.69, 1.86, 34.4], [3.58, 4.56, 34.4], [1.99, 5.41, 33.25], [4.29, 2.7, 33.25], [3.58, 6.27, 32.1], [2.69, 3.56, 32.1], [0.52, 2.1, 30.98], [0.65, 4.81, 30.98], [1.86, 3.26, 30.32], [4.41, 5.97, 30.32], [3.16, 2.06, 29.65], [3.11, 4.77, 29.65], [0.14, 6.28, 28.54], [1.03, 3.57, 28.54], [1.74, 5.43, 27.39], [4.54, 2.72, 27.39], [1.08, 1.9, 26.31], [0.13, 4.61, 26.21], [2.88, 5.8, 25.04], [3.34, 3.16, 25.11], [4.41, 4.8, 24.34], [1.95, 2.06, 24.49], [0.31, 6.3, 23.74], [0.73, 3.42, 23.87], [2.67, 1.72, 22.74], [3.8, 4.28, 22.61], [4.58, 2.33, 22.21], [1.82, 10.56, 44.45], [3.61, 0.43, 43.76], [2.4, 8.67, 43.87], [0.32, 7.49, 42.48], [0.9, 10.31, 42.57], [1.83, 8.46, 42.01], [4.34, 0.43, 41.97], [2.89, 7.03, 41.32], [3.39, 9.73, 41.36], [0.05, 0.79, 40.17], [1.07, 8.96, 40.24], [1.74, 0.02, 39.11], [4.54, 8.14, 39.11], [1.03, 7.28, 37.96], [0.14, 9.99, 37.96], [3.09, 0.64, 36.84], [3.19, 8.76, 36.84], [4.41, 10.29, 36.18], [1.86, 7.58, 36.18], [0.62, 0.65, 35.51], [0.55, 8.78, 35.52], [2.69, 7.27, 34.4], [3.58, 9.98, 34.4], [1.99, 10.83, 33.25], [4.29, 8.12, 33.25], [3.58, 0.85, 32.1], [2.69, 8.97, 32.1], [0.52, 7.51, 30.98], [0.65, 10.22, 30.98], [1.86, 8.67, 30.32], [4.41, 0.55, 30.32], [3.16, 7.48, 29.65], [3.11, 10.18, 29.65], [0.14, 0.87, 28.54], [1.03, 8.99, 28.54], [1.74, 0.02, 27.39], [4.54, 8.14, 27.39], [1.05, 7.29, 26.27], [0.13, 10.01, 26.23], [2.85, 0.39, 25.13], [3.28, 8.6, 25.14], [4.35, 10.24, 24.43], [1.96, 7.43, 24.46], [0.28, 0.9, 23.89], [0.67, 8.81, 23.87], [2.75, 7.28, 22.71], [3.8, 9.85, 22.66], [4.64, 7.97, 22.17]], "relaxed_positions_A": [[5.11, 3.42, 6.97], [1.28, 2.76, 6.75], [1.28, 1.8, 7.97], [5.11, 0.92, 7.99], [0.0, 10.83, 9.31], [1.28, 2.71, 9.3], [1.28, 1.81, 10.57], [0.0, 0.9, 10.57], [0.0, 3.61, 11.84], [1.28, 2.71, 11.84], [1.28, 1.81, 13.12], [0.0, 0.9, 13.12], [0.0, 0.0, 14.4], [1.28, 2.71, 14.4], [1.28, 1.81, 15.67], [0.0, 0.9, 15.67], [5.1, 10.82, 16.93], [1.28, 2.7, 16.94], [1.27, 1.79, 18.28], [5.1, 0.91, 18.26], [5.1, 10.63, 19.29], [1.27, 2.78, 19.49], [5.11, 7.03, 6.97], [1.28, 6.38, 6.75], [1.28, 5.41, 7.97], [5.11, 4.53, 7.99], [0.0, 3.61, 9.31], [1.28, 6.32, 9.3], [1.28, 5.42, 10.57], [0.0, 4.51, 10.57], [0.0, 7.22, 11.84], [1.28, 6.32, 11.84], [1.28, 5.42, 13.12], [0.0, 4.51, 13.12], [0.0, 3.61, 14.4], [1.28, 6.32, 14.4], [1.28, 5.42, 15.67], [0.0, 4.51, 15.67], [0.0, 3.6, 16.93], [1.27, 6.31, 16.94], [1.28, 5.4, 18.27], [5.11, 4.53, 18.24], [0.0, 3.45, 19.27], [1.27, 6.35, 19.48], [5.11, 10.64, 6.97], [1.28, 9.99, 6.75], [1.28, 9.02, 7.97], [5.11, 8.14, 7.99], [0.0, 7.22, 9.31], [1.28, 9.93, 9.3], [1.28, 9.03, 10.57], [0.0, 8.12, 10.57], [0.0, 10.83, 11.84], [1.28, 9.93, 11.84], [1.28, 9.03, 13.12], [0.0, 8.12, 13.12], [0.0, 7.22, 14.4], [1.28, 9.93, 14.4], [1.28, 9.03, 15.67], [0.0, 8.12, 15.67], [5.1, 7.21, 16.93], [1.28, 9.93, 16.94], [1.27, 9.01, 18.28], [5.11, 8.13, 18.24], [-0.0, 7.03, 19.28], [1.27, 9.97, 19.5], [2.55, 3.42, 6.97], [3.83, 2.76, 6.75], [3.83, 1.8, 7.97], [2.55, 0.92, 7.99], [2.55, 10.83, 9.31], [3.83, 2.71, 9.3], [3.83, 1.81, 10.57], [2.55, 0.9, 10.57], [2.55, 3.61, 11.84], [3.83, 2.71, 11.84], [3.83, 1.81, 13.12], [2.55, 0.9, 13.12], [2.55, 0.0, 14.4], [3.83, 2.71, 14.4], [3.83, 1.81, 15.67], [2.55, 0.9, 15.67], [2.55, 10.82, 16.94], [3.83, 2.7, 16.94], [3.83, 1.79, 18.28], [2.55, 0.92, 18.27], [2.55, 10.64, 19.3], [3.83, 2.78, 19.49], [2.55, 7.03, 6.97], [3.83, 6.38, 6.75], [3.83, 5.41, 7.97], [2.55, 4.53, 7.99], [2.55, 3.61, 9.31], [3.83, 6.32, 9.3], [3.83, 5.42, 10.57], [2.55, 4.51, 10.57], [2.55, 7.22, 11.84], [3.83, 6.32, 11.84], [3.83, 5.42, 13.12], [2.55, 4.51, 13.12], [2.55, 3.61, 14.4], [3.83, 6.32, 14.4], [3.83, 5.42, 15.67], [2.55, 4.51, 15.67], [2.55, 3.6, 16.93], [3.83, 6.31, 16.94], [3.83, 5.4, 18.26], [2.55, 4.53, 18.24], [2.55, 3.45, 19.29], [3.83, 6.35, 19.48], [2.55, 10.64, 6.97], [3.83, 9.99, 6.75], [3.83, 9.02, 7.97], [2.55, 8.14, 7.99], [2.55, 7.22, 9.31], [3.83, 9.93, 9.3], [3.83, 9.03, 10.57], [2.55, 8.12, 10.57], [2.55, 10.83, 11.84], [3.83, 9.93, 11.84], [3.83, 9.03, 13.12], [2.55, 8.12, 13.12], [2.55, 7.22, 14.4], [3.83, 9.93, 14.4], [3.83, 9.03, 15.67], [2.55, 8.12, 15.67], [2.55, 7.21, 16.93], [3.82, 9.92, 16.94], [3.83, 9.01, 18.28], [2.55, 8.13, 18.25], [2.55, 7.02, 19.29], [3.83, 9.97, 19.49], [1.89, 5.15, 44.52], [3.67, 5.85, 43.83], [2.46, 3.26, 43.94], [0.39, 2.08, 42.55], [0.96, 4.9, 42.63], [1.9, 3.05, 42.08], [4.41, 5.85, 42.03], [2.95, 1.62, 41.38], [3.45, 4.32, 41.42], [0.11, 6.21, 40.23], [1.13, 3.55, 40.31], [1.8, 5.44, 39.18], [4.6, 2.73, 39.17], [1.09, 1.87, 38.02], [0.2, 4.58, 38.03], [3.15, 6.06, 36.91], [3.25, 3.35, 36.91], [4.48, 4.88, 36.24], [1.92, 2.17, 36.24], [0.68, 6.07, 35.58], [0.61, 3.37, 35.58], [2.75, 1.86, 34.46], [3.65, 4.57, 34.46], [2.05, 5.42, 33.32], [4.35, 2.71, 33.31], [3.64, 6.27, 32.16], [2.76, 3.56, 32.16], [0.58, 2.1, 31.05], [0.71, 4.81, 31.04], [1.92, 3.26, 30.38], [4.48, 5.97, 30.38], [3.22, 2.07, 29.72], [3.17, 4.77, 29.72], [0.2, 6.29, 28.6], [1.1, 3.58, 28.6], [1.8, 5.44, 27.46], [4.6, 2.73, 27.45], [1.15, 1.92, 26.36], [0.2, 4.62, 26.24], [2.94, 5.78, 25.07], [3.42, 3.15, 25.14], [4.48, 4.79, 24.4], [2.02, 2.04, 24.56], [0.35, 6.32, 23.77], [0.81, 3.42, 23.92], [2.73, 1.72, 22.79], [3.91, 4.26, 22.66], [4.67, 2.3, 22.3], [1.89, 10.56, 44.52], [3.67, 0.43, 43.83], [2.46, 8.67, 43.94], [0.39, 7.49, 42.55], [0.96, 10.32, 42.63], [1.9, 8.47, 42.08], [4.41, 0.43, 42.03], [2.95, 7.04, 41.38], [3.45, 9.74, 41.42], [0.11, 0.8, 40.23], [1.13, 8.97, 40.31], [1.8, 0.02, 39.18], [4.6, 8.15, 39.17], [1.09, 7.29, 38.02], [0.2, 10.0, 38.03], [3.15, 0.64, 36.91], [3.25, 8.76, 36.91], [4.48, 10.3, 36.24], [1.92, 7.59, 36.24], [0.68, 0.66, 35.58], [0.61, 8.78, 35.58], [2.75, 7.28, 34.46], [3.65, 9.98, 34.46], [2.05, 10.83, 33.32], [4.35, 8.12, 33.31], [3.64, 0.86, 32.16], [2.76, 8.98, 32.16], [0.58, 7.52, 31.05], [0.71, 10.23, 31.04], [1.92, 8.68, 30.38], [4.48, 0.56, 30.38], [3.22, 7.48, 29.72], [3.17, 10.19, 29.72], [0.2, 0.87, 28.6], [1.1, 9.0, 28.6], [1.8, 0.02, 27.46], [4.6, 8.15, 27.45], [1.12, 7.3, 26.31], [0.2, 10.01, 26.28], [2.91, 0.38, 25.19], [3.36, 8.58, 25.16], [4.41, 10.22, 24.5], [2.02, 7.42, 24.51], [0.33, 0.91, 23.95], [0.74, 8.82, 23.91], [2.79, 7.28, 22.74], [3.88, 9.85, 22.7], [4.7, 7.95, 22.24]], "largest_force_eV_per_A": 0.186}, "notes_on_the_results": {"warnings": ["BiTaO₄'s bare levels, and so the dipole, are those of its partly filled plane, and may be far from a real surface's. So may the line-up, where the crystals hardly bond."]}, "run_times": ["structure search with the learned potential PET-MAD and D3 (228 atoms): 1,535 s on 16 vCPUs (AMD EPYC).", "r²SCAN+rVV10 potentials and edges of a bulk crystal in our DFT code, 2 runs (2 to 24 atoms): 5 to 6 s each on 16 vCPUs (AMD EPYC).", "HSE06 band edges of a bulk crystal in our DFT code (2 atoms): 6 s on 16 vCPUs (AMD EPYC).", "HSE06 band edges of a bulk crystal in our DFT code (24 atoms): 16 s on 60 vCPUs (AMD EPYC).", "r²SCAN+rVV10 relaxation of a slab in our DFT code, 3 runs (96 to 228 atoms): 90 to 1,128 s each on 16 vCPUs (AMD EPYC).", "r²SCAN+rVV10 single point of a slab in our DFT code, 3 runs (96 to 228 atoms): 34 to 133 s each on 16 vCPUs (AMD EPYC, Intel Xeon)."]}